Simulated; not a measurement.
{"formula": "SrZr6O2F22", "space_group": "P6_3mc", "property": "Bader charges", "method": {"name": "r²SCAN, with Bader's analysis of the density", "program": "our DFT code", "known_error": "In our tests on over 100 crystals, our DFT code's and VASP's mean charges of an element differed by 0.01 e in the median, and by about 0.3 e at most, in perchlorates, where our DFT code's match a calculation with all the electrons."}, "notes": ["Sites are numbered by element in the order of the structure's list, and are given only where an element's atoms differ by 0.05 e or more.", "A Bader charge is not an oxidation state: in a salt it's usually smaller, and in an alloy it also counts how the atoms share the space.", "Our own script averages the atoms' charges, and gives any maximum of the density on a bond between two like atoms of a non-metal or metalloid to those atoms.", "The remaining notes are on the crystal's structure and ground state.", "The gap of a halide in r²SCAN is typically 25 to 35% too narrow, by our tests."], "structure": {"cell": {"a": 7.51, "c": 15.03}, "sites": [["Sr", "2b", "1/3", "2/3", 0.0069], ["Zr", "6c", 0.1731, 0.8269, 0.3751], ["Zr", "6c", 0.1791, 0.8209, 0.652], ["O", "2b", "1/3", "2/3", 0.3535], ["O", "2b", "1/3", "2/3", 0.6772], ["F", "2a", 0, 0, 0.3074], ["F", "6c", 0.1135, 0.8865, 0.118], ["F", "6c", 0.1244, 0.8756, 0.9275], ["F", "6c", 0.1971, 0.8029, 0.5148], ["F", "6c", 0.4918, 0.5082, 0.1143], ["F", "6c", 0.493, 0.507, 0.9114], ["F", "12d", 0.0019, 0.331, 0.7635]], "relaxed_in": "r²SCAN", "starting_structure": "a guess, made by putting other elements into another crystal's structure, and relaxing or resizing it with learned potentials"}, "values": {"mean_charges_e": {"Sr": 1.79, "Zr": 2.89, "O": -1.25, "F": -0.76}, "charges_of_unlike_sites_e": {"F1": -0.8, "F2": -0.75, "F3": -0.76, "F4": -0.75, "F5": -0.77, "F6": -0.77, "F7": -0.74}, "mean_basin_volumes_Å3": {"Sr": 18.1, "Zr": 9.2, "O": 12.9, "F": 12.0}}, "ground_state": {"method": "r²SCAN", "program": "our DFT code", "energy_above_hull_meV_per_atom": 0, "magnetic_order": "none"}, "run_times": {"this_property": ["Our DFT code, r²SCAN single point with Bader charges (62 atoms, 75 k-points): 61 s on 16 vCPUs (Intel Xeon)."]}}